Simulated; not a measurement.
{"material": "Cmcm Nb₂B₃(010) on Fd-3m Lu₂Ti₂O₇(100)", "family": "metals on semiconductors and insulators", "design": {"substrate": "Lu2Ti2O7", "film": "Nb2B3", "fit": 1}, "method": "One abrupt interface between two stoichiometric slabs in vacuum, at 0 K, with the film strained to the substrate. Indices are on the axes of each space group's standard setting. Each crystal was relaxed beforehand in r²SCAN+rVV10 in VASP. The learned potential PET-MAD ranked its faces and endings, and with D3 chose the arrangement, and but for magnetic metals and some other magnets set the film's thinning and inner displacements and each slab's far face, which DFT holds as they are. r²SCAN+rVV10 in our DFT code (PAW, 480 eV, dipole correction) relaxed up to 6 Å on each side of the interface, and the same atoms of each slab alone, for up to three pairs of endings. The values are those of the pair with the highest work of separation less the cost of its two cuts, which is the potential's less what the bare slabs gain in DFT. Band edges are those of the unstrained bulk crystals in HSE06, plus any spin–orbit shift from r²SCAN in VASP, lined up by the atoms' potentials in each slab's middle, and followed to the interface along any field there.", "check_against_measurements": {"summary": "The barriers were compared with published measurements on 249 pairs, whatever face was measured and with a pair's two barriers related by its measured gap, and were 0.45 eV off for electrons and 0.53 for holes (root mean square), with the largest misses on wide gaps. Their differences between two substrates under one metal beat predicting none, though for electrons only narrowly without the gaps of over 5 eV, but those between two metals on one substrate didn't: they were 0.44 eV off against 0.38, though 70% of those measured at 0.2 eV or more had the right sign. The works were compared with those of 62 pairs, mostly from liquid drops on ceramics or glass and then raised by 28% (the median by which the solid metals' calculated surface energies exceed their liquids' measured surface tensions), and were 0.76 J/m² too high on average, most of all on nitrides, SiC and diamond, and their differences were worse than predicting none (1.04 against 0.54 J/m²). The dipole is unchecked. Where two metals' barriers were calculated to differ by 0.65 eV or more, the measured difference was typically a third of that, so a ranking of metals is the calculation's, and may not hold in real contacts. The 25 electron barriers that were calculated at 0.6 eV or less, with 1.5 eV or more for holes, were 0.5 eV too low on average. About a fifth of the library was added after this comparison: most of its magnets, ordered alloys and semimetals, every crystal of over 24 atoms, and those with Pr, Nd or a noble gas. Eleven electron barriers with those metals, seven of them Cr's, were then 0.77 eV off, or 0.43 without Cr on BN, which was 2.2 eV too low. Three more were stopped unfinished.", "properties": {"electron barrier": {"bar": "missed, with an error in a change of substrate of 0.63 eV, against a bar of 0.40 and 1.31 for predicting no change", "least_change_taken_as_resolved": "0.65 eV"}, "hole barrier": {"bar": "missed, with an error in a change of substrate of 0.80 eV, against a bar of 0.40 and 1.71 for predicting no change", "least_change_taken_as_resolved": "0.8 eV"}}, "failed": {"a barrier's change between two metals on one substrate": "an error of 0.44 eV, against a bar of 0.40 and 0.38 for predicting no change", "work of separation": "an error in a change of 1.04 J/m², against a bar of 0.45 and 0.54 for predicting no change"}}, "known_limit": "Against measurements of liquid metals on crystals with a gap, this method's works of separation did worse than predicting no change. They are those of ideal, clean faces, and can be many times the measured ones, above all on diamond, SiC and nitrides. Where our DFT code holds a lanthanide's 4f shell in the core, it uses pslibrary's PAW files with an added f projector. That projector was set by agreement with VASP, so a repeat in VASP isn't wholly independent.", "warnings": ["The 4f electrons of Lu are held in the core, as for a trivalent atom, by pslibrary's PAW files with an added f projector that was set by agreement with VASP.", "Nothing tests how far the two crystals would react in time, or whether this interface could be grown. Other faces, endings or oxygen contents can give very different values."], "caution": "Some of these results are doubtful; see the notes after them.", "substrate": {"formula": "Lu2Ti2O7", "space_group": "Fd-3m", "lattice_lengths_A": [9.937, 9.937, 9.937], "face": "(100)", "cells_in_the_ending": 1, "outer_planes_before_relaxing": "O₂, LuTi at 1.2 Å, O at 2.1 Å, O₃ at 2.5 Å (the cut goes through a plane of O₅, and leaves it partly filled, with O₂)", "on_the_relaxed_bare_face": "each element's outermost atom lies at a depth of 0.0 Å for O, 0.9 Å for Ti and 0.9 Å for Lu", "hse06_gap_eV": 4.27, "r2scan_rvv10_gap_without_spin_orbit_coupling_eV": 3.05, "spin_orbit_coupling_included": true, "bare_ionisation_energy_eV": 8.98, "bare_electron_affinity_eV": 4.71}, "film": {"formula": "Nb2B3", "space_group": "Cmcm", "lattice_lengths_A": [3.302, 19.476, 3.123], "face": "(010)", "cells_in_the_ending": 1, "outer_planes_before_relaxing": "Nb, B at 0.7 Å, B at 1.7 Å, Nb at 2.6 Å", "on_the_relaxed_bare_face": "each element's outermost atom lies at a depth of 0.0 Å for Nb and 0.7 Å for B", "note": "The lattice lengths are the unstrained crystal's, and the bare levels the strained film's.", "bare_work_function_eV": 4.28}, "fit": "5 cells of Nb₂B₃(010) on 1 of Lu₂Ti₂O₇(100), with [10-2] along [011], in 49.4 Å² and 188 atoms; the film is strained by +0.6% and −4.8% in the plane and +1.3% along its normal", "values": {"electron_barrier_eV": 0.41, "hole_barrier_eV": 3.86, "work_of_separation_J_per_m2": 1.88, "shortest_distance_across_A": 2.08, "interface_dipole_eV": -0.84}, "standard_errors": {"electron_barrier_eV": 0.2, "hole_barrier_eV": 0.2, "interface_dipole_eV": 0.2}, "definitions": {"electron_barrier_eV": "The substrate's conduction edge less the Fermi level.", "hole_barrier_eV": "The Fermi level less the substrate's valence edge.", "work_of_separation_J_per_m2": "The energy to part the interface into two relaxed slabs, with the film still strained.", "shortest_distance_across_A": "The shortest distance between an atom of the substrate and one of the film.", "interface_dipole_eV": "How far joining raises the film's levels against the substrate's, from where a common vacuum level puts them.", "standard_errors": "Rough allowances for tied endings, a field in a slab, charge in r²SCAN's bands or a semimetal's gap on the k-mesh. They aren't statistical, and leave out the method's own error."}, "search": ["the learned potential PET-MAD, with D3's dispersion, relaxed 48 placings of 2 pairs of endings, and has a work of separation of 2.02 J/m² for this one", "Lu₂Ti₂O₇ ends, before relaxing and in one cell of its face, in O₂, LuTi at 1.2 Å, O at 2.1 Å, O₃ at 2.5 Å (the cut goes through a plane of O₅, and leaves it partly filled, with O₂)", "Nb₂B₃ ends, before relaxing and in one cell of its face, in Nb, B at 0.7 Å, B at 1.7 Å, Nb at 2.6 Å"], "other_endings": ["in the same DFT with Lu₂Ti₂O₇ ending in O, LuTi at 1.2 Å, O at 2.1 Å, O₄ at 2.5 Å (the cut goes through a plane of O₅, and leaves it partly filled, with O), which ranks 0.39 J/m² behind: electron barrier 1.24 eV, hole barrier 3.03 eV, dipole +0.16 eV and work of separation 1.38 J/m², with a bare ionisation energy of 7.16 eV for Lu₂Ti₂O₇ and Nb–O nearest across (its joined cell's furthest atom, of O, moved 0.60 Å)"], "bonding": "shortest distance across 2.08 Å (Nb–O, the film's atom first); contacts within 1.17 times their covalent radii and 0.7 Å of both atoms' shortest: Nb–O 8.1 per nm² at 2.08–2.24 Å, Nb–Lu 2.0 per nm² at 3.79 Å", "structure": {"cell_A": [[7.027, 0.0, 0.0], [0.0, 7.027, 0.0], [0.0, 0.0, 56.0]], "symbols": "O O Lu Ti O O O O O Lu Lu Ti Ti O O O O O O O Lu Lu Ti Ti O O O O O O O Lu Lu Ti Ti O O O O O O O Lu Lu Ti Ti O O O O O O O Lu Lu Ti Ti O O O O O O O Lu Lu Ti Ti O O O O O O O Lu Lu Ti Ti O O O O O Lu Ti O O Nb B B Nb B B Nb B B Nb Nb B B Nb B B Nb B B Nb Nb B B Nb B B Nb B B Nb Nb B B Nb B B Nb B B Nb Nb B B Nb B B Nb B B Nb Nb B B Nb B B Nb B B Nb Nb B B Nb B B Nb B B Nb Nb B B Nb B B Nb B B Nb Nb B B Nb B B Nb B B Nb Nb B B Nb B B Nb B B Nb", "substrate_atoms": 88, "positions_from_the_learned_potential_A": [[4.75, 1.93, 7.35], [4.76, 5.1, 7.36], [5.2, 0.0, 8.29], [4.7, 3.51, 8.24], [3.22, 3.51, 9.44], [3.66, 0.0, 9.65], [5.64, 4.78, 9.64], [5.64, 2.24, 9.63], [6.99, 7.02, 9.98], [3.58, 1.78, 10.78], [3.58, 5.25, 10.78], [6.82, 5.31, 10.86], [6.82, 1.71, 10.86], [0.05, 3.51, 11.66], [3.55, 3.51, 12.12], [1.54, 5.57, 11.84], [5.52, 1.45, 12.08], [1.54, 1.46, 11.84], [5.52, 5.58, 12.08], [3.53, 7.03, 12.62], [1.74, 3.51, 13.23], [5.25, 3.51, 13.33], [5.28, 7.03, 13.42], [1.79, 7.02, 13.19], [0.0, 0.0, 14.13], [0.0, 3.51, 14.53], [2.05, 1.47, 14.53], [4.98, 5.56, 14.53], [2.05, 5.56, 14.53], [4.98, 1.47, 14.53], [3.51, 3.51, 14.94], [0.0, 5.27, 15.78], [0.0, 1.76, 15.78], [3.51, 1.76, 15.78], [3.51, 5.27, 15.78], [3.51, 7.03, 16.61], [0.0, 0.0, 17.02], [4.98, 2.05, 17.02], [2.05, 4.98, 17.02], [4.98, 4.98, 17.02], [2.05, 2.05, 17.02], [7.03, 3.51, 17.43], [5.27, 0.0, 18.26], [1.76, 7.03, 18.26], [1.76, 3.51, 18.26], [5.27, 3.51, 18.26], [3.51, 3.51, 19.09], [3.51, 7.03, 19.5], [5.56, 4.98, 19.5], [1.47, 2.05, 19.5], [5.56, 2.05, 19.5], [1.47, 4.98, 19.5], [0.0, 7.03, 19.91], [3.51, 1.76, 20.75], [3.51, 5.27, 20.75], [0.0, 5.27, 20.75], [0.0, 1.76, 20.75], [7.03, 3.51, 21.58], [3.51, 3.51, 21.99], [1.47, 5.56, 21.99], [5.56, 1.47, 21.99], [1.47, 1.47, 21.99], [5.56, 5.56, 21.99], [3.51, 7.03, 22.4], [1.64, 3.5, 23.04], [5.35, 3.55, 23.15], [5.27, 0.01, 23.28], [1.78, 7.02, 23.14], [0.06, 7.03, 24.02], [0.02, 3.48, 24.36], [2.11, 1.61, 24.49], [5.0, 5.51, 24.58], [2.14, 5.38, 24.39], [4.98, 1.42, 24.65], [3.92, 3.48, 25.79], [0.09, 5.29, 25.63], [0.04, 1.7, 25.68], [3.39, 1.71, 25.78], [3.4, 5.26, 25.71], [3.55, 6.98, 26.57], [0.12, 6.99, 26.91], [1.98, 4.92, 26.95], [1.98, 2.03, 27.18], [6.71, 3.54, 26.98], [1.88, 6.86, 28.1], [1.08, 3.47, 28.11], [0.13, 2.48, 29.39], [1.29, 5.03, 29.33], [0.73, 3.72, 48.65], [1.43, 1.61, 47.93], [0.03, 2.31, 46.98], [2.14, 3.02, 46.06], [0.03, 2.31, 45.16], [1.43, 1.61, 44.26], [0.73, 3.72, 43.37], [1.43, 1.61, 42.45], [0.03, 2.31, 41.48], [2.14, 3.01, 40.74], [0.03, 2.31, 38.87], [2.14, 3.01, 38.12], [0.73, 3.72, 37.15], [1.43, 1.61, 36.24], [0.73, 3.72, 35.34], [2.14, 3.01, 34.44], [1.44, 5.13, 33.56], [2.15, 3.02, 32.62], [0.74, 3.72, 31.82], [2.78, 4.47, 30.87], [6.35, 0.91, 48.65], [0.03, 5.82, 47.93], [5.65, 6.53, 46.98], [0.73, 0.21, 46.06], [5.65, 6.53, 45.16], [0.03, 5.83, 44.26], [6.35, 0.91, 43.37], [0.03, 5.83, 42.45], [5.65, 6.53, 41.48], [0.73, 0.2, 40.74], [5.65, 6.53, 38.87], [0.73, 0.2, 38.12], [6.35, 0.91, 37.15], [0.03, 5.83, 36.24], [6.35, 0.9, 35.34], [0.73, 0.2, 34.44], [0.02, 2.31, 33.55], [0.73, 0.2, 32.62], [6.34, 0.86, 31.72], [1.38, 1.65, 30.89], [4.95, 5.12, 48.65], [5.65, 3.01, 47.93], [4.24, 3.72, 46.98], [6.35, 4.42, 46.06], [4.24, 3.72, 45.16], [5.65, 3.02, 44.26], [4.95, 5.12, 43.37], [5.65, 3.01, 42.45], [4.24, 3.72, 41.48], [6.35, 4.42, 40.74], [4.24, 3.72, 38.87], [6.35, 4.42, 38.12], [4.95, 5.12, 37.15], [5.65, 3.02, 36.24], [4.94, 5.12, 35.34], [6.35, 4.42, 34.44], [5.64, 6.53, 33.54], [6.34, 4.42, 32.62], [4.96, 5.1, 31.62], [0.1, 5.78, 30.9], [3.54, 2.31, 48.65], [4.24, 0.2, 47.93], [2.84, 0.91, 46.98], [4.95, 1.61, 46.06], [2.84, 0.91, 45.16], [4.24, 0.2, 44.26], [3.54, 2.31, 43.37], [4.24, 0.2, 42.45], [2.84, 0.91, 41.48], [4.95, 1.61, 40.74], [2.84, 0.91, 38.87], [4.95, 1.61, 38.12], [3.54, 2.31, 37.15], [4.24, 0.21, 36.24], [3.54, 2.31, 35.34], [4.94, 1.61, 34.44], [4.25, 3.72, 33.53], [4.94, 1.62, 32.61], [3.54, 2.33, 31.64], [5.75, 2.96, 30.87], [2.14, 6.53, 48.65], [2.84, 4.42, 47.93], [1.43, 5.12, 46.98], [3.54, 5.83, 46.06], [1.43, 5.12, 45.16], [2.84, 4.42, 44.26], [2.14, 6.53, 43.37], [2.84, 4.42, 42.45], [1.43, 5.12, 41.48], [3.54, 5.82, 40.74], [1.43, 5.12, 38.87], [3.54, 5.83, 38.12], [2.14, 6.53, 37.15], [2.84, 4.42, 36.24], [2.14, 6.53, 35.35], [3.54, 5.83, 34.44], [2.84, 0.91, 33.54], [3.54, 5.81, 32.61], [2.14, 6.55, 31.75], [4.21, 0.2, 30.95]], "relaxed_positions_A": [[4.75, 1.93, 7.35], [4.76, 5.1, 7.36], [5.2, 0.0, 8.29], [4.7, 3.51, 8.24], [3.22, 3.51, 9.44], [3.66, 0.0, 9.65], [5.64, 4.78, 9.64], [5.64, 2.24, 9.63], [6.99, 7.02, 9.98], [3.58, 1.78, 10.78], [3.58, 5.25, 10.78], [6.82, 5.31, 10.86], [6.82, 1.71, 10.86], [0.05, 3.51, 11.66], [3.55, 3.51, 12.12], [1.54, 5.57, 11.84], [5.52, 1.45, 12.08], [1.54, 1.46, 11.84], [5.52, 5.58, 12.08], [3.53, 7.03, 12.62], [1.74, 3.51, 13.23], [5.25, 3.51, 13.33], [5.28, 7.03, 13.42], [1.79, 7.02, 13.19], [0.0, 0.0, 14.13], [0.0, 3.51, 14.53], [2.05, 1.47, 14.53], [4.98, 5.56, 14.53], [2.05, 5.56, 14.53], [4.98, 1.47, 14.53], [3.51, 3.51, 14.94], [0.0, 5.27, 15.78], [0.0, 1.76, 15.78], [3.51, 1.76, 15.78], [3.51, 5.27, 15.78], [3.51, 7.03, 16.61], [0.0, 0.0, 17.02], [4.98, 2.05, 17.02], [2.05, 4.98, 17.02], [4.98, 4.98, 17.02], [2.05, 2.05, 17.02], [7.03, 3.51, 17.43], [5.27, 0.0, 18.26], [1.76, 7.03, 18.26], [1.76, 3.51, 18.26], [5.27, 3.51, 18.26], [3.51, 3.51, 19.09], [3.51, 7.03, 19.5], [5.56, 4.98, 19.5], [1.47, 2.05, 19.5], [5.56, 2.05, 19.5], [1.47, 4.98, 19.5], [0.0, 7.03, 19.91], [3.51, 1.76, 20.75], [3.51, 5.27, 20.75], [0.0, 5.27, 20.75], [0.0, 1.76, 20.75], [7.03, 3.51, 21.58], [3.51, 3.51, 21.99], [1.47, 5.56, 21.99], [5.56, 1.47, 21.99], [1.47, 1.47, 21.99], [5.56, 5.56, 21.99], [3.51, 7.03, 22.4], [1.63, 3.5, 23.03], [5.36, 3.55, 23.12], [5.21, 0.01, 23.35], [1.79, 7.02, 23.22], [0.05, 7.03, 24.01], [0.01, 3.47, 24.31], [2.06, 1.69, 24.48], [5.02, 5.46, 24.57], [2.1, 5.31, 24.39], [4.99, 1.48, 24.65], [3.87, 3.48, 25.82], [0.08, 5.27, 25.58], [0.04, 1.73, 25.66], [3.35, 1.73, 25.78], [3.39, 5.27, 25.7], [3.51, 6.99, 26.58], [0.1, 6.99, 26.82], [1.93, 4.94, 26.91], [1.91, 2.01, 27.15], [6.7, 3.56, 26.9], [1.8, 6.85, 28.0], [1.05, 3.51, 28.09], [0.04, 2.53, 29.31], [1.25, 5.09, 29.28], [0.71, 3.78, 48.66], [1.41, 1.67, 47.95], [0.0, 2.38, 46.99], [2.11, 3.08, 46.07], [0.0, 2.37, 45.18], [1.41, 1.67, 44.27], [0.71, 3.78, 43.38], [1.41, 1.67, 42.47], [0.0, 2.37, 41.5], [2.11, 3.08, 40.75], [0.0, 2.37, 38.88], [2.11, 3.08, 38.14], [0.71, 3.78, 37.16], [1.41, 1.67, 36.25], [0.71, 3.78, 35.34], [2.11, 3.08, 34.43], [1.42, 5.19, 33.52], [2.13, 3.08, 32.58], [0.7, 3.79, 31.78], [2.74, 4.51, 30.84], [6.33, 0.97, 48.66], [0.0, 5.89, 47.95], [5.62, 6.59, 46.99], [0.71, 0.27, 46.07], [5.62, 6.59, 45.18], [0.0, 5.89, 44.27], [6.33, 0.97, 43.38], [0.0, 5.89, 42.47], [5.62, 6.59, 41.5], [0.71, 0.26, 40.75], [5.62, 6.59, 38.88], [0.71, 0.27, 38.14], [6.33, 0.97, 37.16], [0.0, 5.89, 36.25], [6.33, 0.97, 35.34], [0.71, 0.27, 34.43], [0.0, 2.37, 33.52], [0.71, 0.27, 32.57], [6.32, 0.93, 31.68], [1.36, 1.72, 30.86], [4.92, 5.19, 48.66], [5.62, 3.08, 47.95], [4.22, 3.78, 46.99], [6.33, 4.48, 46.07], [4.22, 3.78, 45.18], [5.62, 3.08, 44.27], [4.92, 5.19, 43.38], [5.63, 3.08, 42.47], [4.22, 3.78, 41.5], [6.33, 4.48, 40.75], [4.22, 3.78, 38.88], [6.33, 4.48, 38.14], [4.92, 5.19, 37.16], [5.63, 3.08, 36.25], [4.92, 5.18, 35.34], [6.33, 4.49, 34.43], [5.62, 6.59, 33.52], [6.31, 4.49, 32.58], [4.94, 5.17, 31.62], [0.06, 5.85, 30.87], [3.52, 2.38, 48.66], [4.22, 0.27, 47.95], [2.81, 0.97, 46.99], [4.92, 1.67, 46.07], [2.81, 0.97, 45.18], [4.22, 0.27, 44.27], [3.52, 2.38, 43.38], [4.22, 0.27, 42.47], [2.81, 0.97, 41.5], [4.92, 1.67, 40.75], [2.81, 0.97, 38.88], [4.92, 1.67, 38.14], [3.52, 2.37, 37.16], [4.22, 0.27, 36.25], [3.52, 2.38, 35.34], [4.92, 1.67, 34.42], [4.22, 3.78, 33.53], [4.92, 1.68, 32.54], [3.53, 2.4, 31.63], [5.74, 3.04, 30.83], [2.11, 6.59, 48.66], [2.81, 4.48, 47.95], [1.41, 5.19, 46.99], [3.52, 5.89, 46.07], [1.41, 5.19, 45.18], [2.81, 4.48, 44.27], [2.11, 6.59, 43.38], [2.81, 4.48, 42.47], [1.41, 5.18, 41.5], [3.52, 5.89, 40.75], [1.41, 5.18, 38.88], [3.52, 5.89, 38.14], [2.11, 6.59, 37.16], [2.82, 4.48, 36.25], [2.11, 6.59, 35.34], [3.52, 5.89, 34.42], [2.82, 0.97, 33.52], [3.52, 5.88, 32.55], [2.12, 6.63, 31.69], [4.2, 0.26, 30.91]], "largest_force_eV_per_A": 0.068}, "notes_on_the_results": {"warnings": ["Lu₂Ti₂O₇'s bare levels, and so the dipole, are those of its partly filled plane, and may be far from a real surface's. So may the line-up, where the crystals hardly bond.", "The Fermi level has reached r²SCAN's own conduction band, whose carriers hold it back, so the barriers are less sure. The edges are read just behind the relaxed atoms.", "The joined cell has rearranged, moving an atom of O in Lu₂Ti₂O₇ by 1.5 Å, and another search could end elsewhere."]}, "run_times": ["structure search with the learned potential PET-MAD and D3 (188 atoms): 740 s on 16 vCPUs (AMD EPYC).", "r²SCAN+rVV10 potentials and edges of a bulk crystal in our DFT code (22 atoms): 30 s on 16 vCPUs (AMD EPYC).", "HSE06 band edges of a bulk crystal in our DFT code (22 atoms): 35 s on 60 vCPUs (AMD EPYC).", "r²SCAN+rVV10 relaxation of a slab in our DFT code, 7 runs (88 to 188 atoms): 149 to 4,339 s each on 16 vCPUs (AMD EPYC, Intel Xeon).", "r²SCAN+rVV10 single point of a slab in our DFT code, 2 runs (188 atoms): 1,524 to 3,335 s each on 60 vCPUs (AMD EPYC, Intel Xeon).", "r²SCAN+rVV10 single point of a slab in our DFT code, 3 runs (88 to 100 atoms): 364 to 662 s each on 16 vCPUs (AMD EPYC, Intel Xeon)."]}